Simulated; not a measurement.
{"formula": "LaCu2GeP", "space_group": "P4/nmm", "property": "orbital make-up of the electronic states", "method": {"name": "r²SCAN, with Löwdin's projections of the states", "program": "our DFT code", "known_error": "In our tests on 61 crystals, our DFT code and VASP agreed within 0.05 eV on a centre and 1 point on a share nine times in ten, but another choice of orbitals often changes a share by 10 to 60% of itself, and typically moves a centre by 0.1 eV, or by 0.3 for an early metal's d and 0.7 for a metal's p."}, "notes": ["Our DFT code projects the states on free atoms' orbitals, made orthogonal by Löwdin's method, and our own script averages over energy, so counts and shares are approximate.", "A shell's centre is the mean energy of the middle 80% of its filled states, over all its element's atoms, and its marks are the means around their 10% and 90% points. Its count includes its share of the bonds, so a formally empty shell has one too.", "Energies are from the Fermi level, and states are counted down to −12 eV, or −17 for La 5d, Ge 4s, Ge 4p and P 3p. A shell may have gaps between its marks, so its centre is a mean and needn't be a level. Weight in a distant band can pull a mark far out, and the centre too.", "Densities of states are of both spins, and are converged to about 5%, except beside narrow peaks and in dips. Those at the Fermi level are averaged over about 0.1 eV, so beside a steep edge they take in its tail.", "The rest of the states lies in shells that aren't named, such as most elements' outer s, or in no orbital, as between the atoms. Most metals' empty p shells aren't projected on, so their neighbours' counts and shares take in part of that weight.", "The d shell of La is wide enough to take in part of the neighbours' states, so its weight in the filled states and at the Fermi level can be too high.", "The f shell of La is empty in the free atom, so its count is mixed in from other states, and its weight in the filled states and at the Fermi level depends much on the projection."], "structure": {"origin_choice": 2, "cell": {"a": 4.164, "c": 9.934}, "sites": [["La", "2c", 0.25, 0.25, 0.2425], ["Cu", "2a", 0.75, 0.25, 0], ["Cu", "2c", 0.25, 0.25, 0.6364], ["Ge", "2b", 0.75, 0.25, 0.5], ["P", "2c", 0.25, 0.25, 0.8703]], "relaxed_in": "r²SCAN", "starting_structure": "a guess, made by putting other elements into another crystal's structure, and relaxing or resizing it with learned potentials"}, "values": {"filled_shells": {"La 5d": {"electrons_per_atom": 2.3, "centre_eV": null, "lower_mark_eV": null, "upper_mark_eV": -0.8}, "La 4f": {"electrons_per_atom": 0.2, "centre_eV": -2.25, "lower_mark_eV": -5.8, "upper_mark_eV": -0.4}, "Cu 3d": {"electrons_per_atom": 9.7, "centre_eV": -3.69, "lower_mark_eV": -4.8, "upper_mark_eV": -2.4}, "Ge 4s": {"electrons_per_atom": 1.5, "centre_eV": -8.67, "lower_mark_eV": -11.2, "upper_mark_eV": -2.6}, "Ge 4p": {"electrons_per_atom": 2.9, "centre_eV": -3.46, "lower_mark_eV": -7.6, "upper_mark_eV": -0.9}, "P 3p": {"electrons_per_atom": 4.0, "centre_eV": -4.04, "lower_mark_eV": -6.1, "upper_mark_eV": -1.3}}, "states_at_the_fermi_level_per_eV_per_atom": 0.1, "mean_states_per_eV_per_atom_in_ranges_from_the_fermi_level": {"−1.5 to 0 eV": 0.33, "−0.3 to 0 eV": 0.19, "0 to 0.3 eV": 0.066, "0 to 1.5 eV": 0.32}, "shares_at_the_fermi_level_percent": {"Ge 4p": 27, "La 5d": 25, "Cu 3d": 16, "P 3p": 11, "Ge 4s": 8, "La 4f": 6, "the rest": 8}, "states_at_the_fermi_level_per_eV_per_atom_of_its_element": {"La 5d": 0.12, "La 4f": 0.029, "Cu 3d": 0.04, "Ge 4s": 0.038, "Ge 4p": 0.14, "P 3p": 0.058}}, "ground_state": {"method": "r²SCAN", "program": "our DFT code", "energy_above_hull_meV_per_atom": 0, "magnetic_order": "none"}, "notes_on_the_results": {"notes": ["Part of La 5d lies far down, among the s bands, which pull its lower mark down to −9.2 eV, and can pull its centre too, which comes out at −3.43 eV, so neither is given as a value.", "Within 1.5 eV of the Fermi level the density of states, per eV and atom and averaged over about 0.1 eV, is highest (0.79) at the upper end of that range. Within 1.5 eV of the Fermi level it is lowest (0.052) at +0.10 eV."]}, "run_times": {"this_property": ["Our DFT code, r²SCAN single point with density of states (10 atoms, 324 k-points, 1,792-point k-mesh for the density of states): 21 s on 16 vCPUs (AMD EPYC)."]}}